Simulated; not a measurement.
{"formula": "SrGe6N8", "space_group": "Imm2", "property": "Raman spectrum", "method": {"name": "harmonic modes at Γ, from force constants, Born charges and Raman tensors by perturbation theory in r²SCAN, with Placzek's formula for a powder's areas at 532 nm and 300 K, off resonance", "program": "The DFT code, with our own scripts for the modes, their symmetries and their areas", "known_error": "In our tests on 40 insulators, half of 110 measured Raman lines were met within 1.4%, and nine in ten within 7%; the line of largest area was the one that is measured strongest in 8 of 10 crystals (whose spectra we took from memory), and no efficiency was set against a measured one."}, "notes": ["Strongest means of largest area. Widths aren't calculated, and a narrow line may stand taller.", "Only a few kinds of bond are examined in naming a mode's motion, so it may also stretch others.", "Stability away from Γ wasn't calculated.", "The remaining notes are on the crystal's structure and ground state.", "The gap in r²SCAN is typically 20 to 30% too narrow, by our tests."], "caution": "Some of these results are doubtful; see the notes after them.", "structure": {"cell": {"a": 8.277, "b": 9.698, "c": 5.081}, "sites": [["Sr", "2a", 0, 0, 0], ["Ge", "4d", 0, 0.3754, 0.4875], ["Ge", "8e", 0.2054, 0.3406, -0.0003], ["N", "4c", 0.1989, 0, 0.5889], ["N", "4d", 0, 0.3088, 0.1457], ["N", "8e", 0.1871, 0.3096, 0.6407]], "relaxed_in": "r²SCAN", "starting_structure": "a guess, made by putting other elements into another crystal's structure, and relaxing or resizing it with learned potentials"}, "values": {"lines_allowed_by_symmetry": 42, "strongest_line_cm-1": 608, "strongest_line_percent_of_area": 18, "strongest_line_efficiency_1e-9_per_cm_per_sr": 120, "total_efficiency_1e-9_per_cm_per_sr": 700, "lines": [{"frequency_cm-1": 55, "symmetry": "B1", "area_percent_of_strongest": 6, "kinetic_energy_and_motion": "Sr 82%"}, {"frequency_cm-1": 64, "symmetry": "B2", "area_percent_of_strongest": 20, "kinetic_energy_and_motion": "Sr 84%"}, {"frequency_cm-1": 80, "symmetry": "A1", "area_percent_of_strongest": 44, "kinetic_energy_and_motion": "Sr 84%"}, {"frequency_cm-1": 168, "symmetry": "B2", "area_percent_of_strongest": 9, "kinetic_energy_and_motion": "Ge 88%"}, {"frequency_cm-1": 168, "symmetry": "A2", "area_percent_of_strongest": "<1", "kinetic_energy_and_motion": "Ge 69%, N 31%"}, {"frequency_cm-1": 169, "symmetry": "A1", "area_percent_of_strongest": 17, "kinetic_energy_and_motion": "N 58%, Ge 41%"}, {"frequency_cm-1": 187, "symmetry": "A2", "area_percent_of_strongest": 1, "kinetic_energy_and_motion": "Ge 76%, N 24%"}, {"frequency_cm-1": 189, "symmetry": "B2", "area_percent_of_strongest": 2, "kinetic_energy_and_motion": "Ge 90%"}, {"frequency_cm-1": 201, "symmetry": "B1", "area_percent_of_strongest": "<1", "kinetic_energy_and_motion": "N 63%, Ge 37%"}, {"frequency_cm-1": 206, "symmetry": "A2", "area_percent_of_strongest": "<1", "kinetic_energy_and_motion": "Ge 91%"}, {"frequency_cm-1": 218, "symmetry": "B1", "area_percent_of_strongest": 1, "kinetic_energy_and_motion": "Ge 56%, N 44%"}, {"frequency_cm-1": 221, "symmetry": "A2", "area_percent_of_strongest": 2, "kinetic_energy_and_motion": "Ge 69%, N 31%"}, {"frequency_cm-1": 232, "symmetry": "A1", "area_percent_of_strongest": 43, "kinetic_energy_and_motion": "Ge 74%, N 26%"}, {"frequency_cm-1": 277, "symmetry": "B2", "area_percent_of_strongest": 5, "kinetic_energy_and_motion": "Ge 68%, N 32%"}, {"frequency_cm-1": 281, "symmetry": "B1", "area_percent_of_strongest": 7, "kinetic_energy_and_motion": "Ge 60%, N 39%"}, {"frequency_cm-1": 283, "symmetry": "A1", "area_percent_of_strongest": 24, "kinetic_energy_and_motion": "N 53%, Ge 46%"}, {"frequency_cm-1": 287, "symmetry": "B1", "area_percent_of_strongest": 7, "kinetic_energy_and_motion": "Ge 70%, N 29%"}, {"frequency_cm-1": 305, "symmetry": "A1", "area_percent_of_strongest": 28, "kinetic_energy_and_motion": "Ge 78%, N 22%"}, {"frequency_cm-1": 318, "symmetry": "B2", "area_percent_of_strongest": "<1", "kinetic_energy_and_motion": "N 79%, Ge 21%"}, {"frequency_cm-1": 330, "symmetry": "A2", "area_percent_of_strongest": 7, "kinetic_energy_and_motion": "Ge 64%, N 36%"}, {"frequency_cm-1": 339, "symmetry": "A1", "area_percent_of_strongest": 91, "kinetic_energy_and_motion": "N 76%, Ge 23%"}, {"frequency_cm-1": 354, "symmetry": "B2", "area_percent_of_strongest": 5, "kinetic_energy_and_motion": "Ge 76%, N 24%"}, {"frequency_cm-1": 356, "symmetry": "A1", "area_percent_of_strongest": 14, "kinetic_energy_and_motion": "Ge 77%, N 22%"}, {"frequency_cm-1": 401, "symmetry": "B1", "area_percent_of_strongest": 2, "kinetic_energy_and_motion": "Ge 59%, N 39%"}, {"frequency_cm-1": 417, "symmetry": "A1", "area_percent_of_strongest": 42, "kinetic_energy_and_motion": "N 60%, Ge 40%"}, {"frequency_cm-1": 419, "symmetry": "B2", "area_percent_of_strongest": 6, "kinetic_energy_and_motion": "Ge 50%, N 50%"}, {"frequency_cm-1": 583, "symmetry": "B1", "area_percent_of_strongest": 2, "kinetic_energy_and_motion": "N 81%, Ge 19%"}, {"frequency_cm-1": 608, "symmetry": "A1", "area_percent_of_strongest": 100, "kinetic_energy_and_motion": "N 81%, Ge 19%"}, {"frequency_cm-1": 679, "symmetry": "B2", "area_percent_of_strongest": 3, "kinetic_energy_and_motion": "N 90%; stretches Ge–N"}, {"frequency_cm-1": 695, "symmetry": "A1", "area_percent_of_strongest": 10, "kinetic_energy_and_motion": "N 86%; stretches Ge–N"}, {"frequency_cm-1": 724, "symmetry": "B1", "area_percent_of_strongest": 1, "kinetic_energy_and_motion": "N 89%; stretches Ge–N"}, {"frequency_cm-1": 730, "symmetry": "A2", "area_percent_of_strongest": 1, "kinetic_energy_and_motion": "N 91%; stretches Ge–N"}, {"frequency_cm-1": 738, "symmetry": "A2", "area_percent_of_strongest": 13, "kinetic_energy_and_motion": "N 94%; stretches Ge–N"}, {"frequency_cm-1": 767, "symmetry": "A1", "area_percent_of_strongest": 5, "kinetic_energy_and_motion": "N 96%; stretches Ge–N"}, {"frequency_cm-1": 796, "symmetry": "B2", "area_percent_of_strongest": 2, "kinetic_energy_and_motion": "N 92%; stretches Ge–N"}, {"frequency_cm-1": 798, "symmetry": "B1", "area_percent_of_strongest": "<1", "kinetic_energy_and_motion": "N 95%; stretches Ge–N"}, {"frequency_cm-1": 812, "symmetry": "A2", "area_percent_of_strongest": "<1", "kinetic_energy_and_motion": "N 91%; stretches Ge–N"}, {"frequency_cm-1": 815, "symmetry": "B2", "area_percent_of_strongest": 3, "kinetic_energy_and_motion": "N 97%; stretches Ge–N"}, {"frequency_cm-1": 832, "symmetry": "B1", "area_percent_of_strongest": "<1", "kinetic_energy_and_motion": "N 96%; stretches Ge–N"}, {"frequency_cm-1": 834, "symmetry": "A1", "area_percent_of_strongest": 31, "kinetic_energy_and_motion": "N 95%; stretches Ge–N"}, {"frequency_cm-1": 872, "symmetry": "B2", "area_percent_of_strongest": "<1", "kinetic_energy_and_motion": "N 94%; stretches Ge–N"}, {"frequency_cm-1": 901, "symmetry": "A2", "area_percent_of_strongest": 8, "kinetic_energy_and_motion": "N 94%; stretches Ge–N"}], "optical_modes_by_where_symmetry_allows_them": {"Raman": "9A2", "Raman and infrared": "12A1 + 10B1 + 11B2"}, "mean_electronic_permittivity": 5.01}, "ground_state": {"method": "r²SCAN", "program": "dft", "energy_above_hull_meV_per_atom": 0, "magnetic_order": "none"}, "notes_on_the_results": {"notes": ["The line at 339 cm⁻¹ is 91% as strong as the strongest, so a small error could make them change places.", "In the vibration at 608 cm⁻¹, with the largest move of an atom taken as 0.1 Å, the first-order changes of length include −0.01 to +0.07 Å for Ge–N (1.79 to 1.88 Å long, and changing most at 1.79) and −0.09 to 0.00 Å for Sr–N (2.66 to 3.09 Å long, and changing most at 2.66).", "For the three strongest lines, the sites with at least 15% of the kinetic energy are: N1 (79%) and Ge2 (19%) in the A1 line at 608 cm⁻¹; N3 (65%) and Ge1 (20%) in the A1 line at 339 cm⁻¹; Sr (84%) in the A1 line at 80 cm⁻¹. An element's sites are numbered in the structure's order.", "Polar modes are given at their transverse frequencies, with only the Raman area that is scattered within about 15 cm⁻¹ of those. Their longitudinal and oblique waves scatter at other frequencies, up to 923 cm⁻¹, and are left out of the lines, the total and the shares."]}, "run_times": {"this_property": ["r²SCAN DFPT Γ-point phonons, permittivity and Born charges with their ground state (15 atoms, 45 k-points, further k-points of its own for the field's response): 34 s on 16 vCPUs (AMD EPYC).", "r²SCAN DFPT Raman tensors and χ⁽²⁾ with their ground state (15 atoms, 3×3×3 k-mesh, 6×6×6 k-mesh for the density and further k-points of its own for the field's response): 2.4 min on 16 vCPUs (Intel Xeon).", "Together these used 47 vCPU-minutes."]}}